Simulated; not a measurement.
{"formula": "YMnGe2", "space_group": "Cmmm", "property": "magnetic ground state among collinear orders", "method": {"name": "r²SCAN", "program": "dft", "known_error": "On metals of V to Ni other than oxides and halides in our tests, it told rightly whether a magnet has a net moment or is an antiferromagnet in 82 of 96, made strong magnets' net moments 14% too large on average, and gave moments to 13 of 22 that have no magnetic order. Its competing phases and elements may have used any of our builds. Put on one zero, their energies agreed within 0.13 meV per atom in nine of ten, but about one magnetic run in fifty ended in another state."}, "notes": ["The moments are spins alone, and a site's is that within a sphere whose radius is about 0.4 of its atom's shortest bond.", "A label such as Mn1 counts that element's sites, in the structure's order.", "The polarisation is averaged over about 0.1 eV.", "Moments that are too large can reverse the polarisation's sign, as they do in iron.", "In our tests r²SCAN made most magnetic metals' net moments too large, a few by over half. A weak moment can be several times too large, and even a large one may not be real."], "caution": "Some of these results are doubtful; see the notes after them.", "structure": {"cell": {"a": 5.777, "b": 19.544, "c": 8.098}, "sites": [["Y", "4i", 0, 0.1377, 0], ["Y", "8n", 0, 0.4045, 0.2527], ["Mn", "4k", 0, 0, 0.2579], ["Mn", "8m", 0.25, 0.25, 0.2519], ["Ge", "4g", 0.268, 0, 0], ["Ge", "4h", 0.2827, 0, 0.5], ["Ge", "4i", 0, 0.2954, 0], ["Ge", "4j", 0, 0.2912, 0.5], ["Ge", "8n", 0, 0.1394, 0.3488]], "relaxed_in": "r²SCAN", "starting_structure": "a guess, made by putting other elements into another crystal's structure, and relaxing or resizing it with learned potentials"}, "values": {"magnetic_order": "ferromagnetic", "kind_of_order_is_decided_in_this_method": true, "net_moment_μB_per_formula_unit": 3.55, "magnetisation_T": 0.54, "site_moments_μB": {"Mn1": 3.7, "Mn2": 3.66, "Ge1": -0.04, "Ge2": -0.06, "Ge3": -0.12, "Ge4": -0.14, "Ge5": -0.06}, "spin_polarisation_at_fermi_level_percent": 16, "list_of_orders": [{"order": "parallel spins", "energy_meV_per_magnetic_atom": 0}, {"order": "spins opposed in none of the Mn2–Mn2 pairs at 2.89 Å, none of the Mn1–Mn1 pairs at 3.92 Å, all of the Mn2–Mn2 pairs at 4.08 Å and none of the Mn1–Mn2 pairs at 5.10 Å", "energy_meV_per_magnetic_atom": 22}, {"order": "spins opposed in none of the Mn2–Mn2 pairs at 2.89 Å, none of the Mn1–Mn1 pairs at 3.92 Å, all of the Mn2–Mn2 pairs at 4.08 Å and half of the Mn1–Mn2 pairs at 5.10 Å", "energy_meV_per_magnetic_atom": 23}, {"order": "spins opposed in all of the Mn2–Mn2 pairs at 2.89 Å, none of the Mn1–Mn1 pairs at 3.92 Å, all of the Mn2–Mn2 pairs at 4.08 Å and half of the Mn1–Mn2 pairs at 5.10 Å", "energy_meV_per_magnetic_atom": 53}]}, "ground_state": {"method": "r²SCAN", "program": "dft", "energy_above_hull_meV_per_atom": 34}, "notes_on_the_results": {"notes": ["By their coarse meshes of k-points, the list's energies can be several meV off.", "This is the lowest state found from 29 collinear starts. The list's distances and energies, per Mn, are from rougher runs with fewer k-points, on the structure relaxed from parallel spins. With the two compared states relaxed and with the full k-points, the best other state (spins opposed in none of the Mn2–Mn2 pairs at 2.89 Å, none of Mn1–Mn1 at 3.92 Å, all of Mn2–Mn2 at 4.08 Å and all of Mn1–Mn2 at 5.10 Å) lies 5.9 meV per Mn higher. The best other state turns over less often than the simplest orders do, as with two layers up and two down, or unevenly, as with one spin in four. Against parallel spins, the lowest of the simplest lies at +21 meV per Mn with the full k-points. The list leaves out further states, from +23 up.", "The best other state, which lay at +23 meV per Mn in the rougher runs, has relaxed into a structure that differs from the ground state's by a strain of up to 1.1% and shifts of up to 0.10 Å. A start with parallel spins that is relaxed from there reaches no clearly lower form."]}}